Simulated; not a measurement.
{"series": "Selective deposition: each precursor on a layer of AcOH [acetic acid] on bare cubic TaN(100), distorted", "what_changes": "the precursor", "about": "These values are gathered from the members' own records, and the series may have further members that aren't given here. A pair of members is compared in the methods that have both. The methods disagree on it if two put it in opposite orders, each by more than any stated margin, and it's otherwise too close to tell if one is within that margin. Signs are counted likewise. A percentage is null where the mean size is within the margin. Agreement between methods doesn't show that they're right.", "quantities": [{"quantity": "the whole precursor's adsorption energy on the full layer, in eV", "methods_and_checks": ["Plane-wave PAW DFT on slabs in the DFT code. Learned potentials proposed the structures, r²SCAN+rVV10 converged them, and any other method is a single point on those. Energies have no zero-point terms. Each member has the fastest of its searched reactions, by transition-state theory at 250 °C and 10 Pa, so the sort can change along the series. A product can fall back until its by-product leaves, or until a further step uses it up, which is assumed to take a second. An H atom that splits off an arriving molecule on a metal is assumed not to return. The layer is one packing in a small periodic cell, on an ideal slab, and a missing molecule repeats in every cell. A real layer has a range of gaps, and boundaries and dirt, and can spread aside to make room. A co-reactant can also change it, as by hydrolysing a silane's remaining ligands. So these numbers don't say whether a real film grows. No barrier in a layer has been checked against a measurement. Forty cases on layers were searched again, from another seed and with twice the effort. In r²SCAN+rVV10, 76 bound states moved by 0.06 eV on average (5% of the binding), and three were lower by 0.2 to 0.9 eV. 126 reactions' tops moved by 0.15 eV (13% of their mean distance from the gas's level): 12 were lower by 0.2 to 1.3 eV, and 14 higher by 0.2 to 1.0. So the fastest rate at 250 °C moved over a hundredfold on 17 of 75 faces. Both searches share their potentials and their rules for sites, and can miss the same path. These are calculated steps on ideal slabs, and no forecast of whether or where a film grows, even where the methods agree. A rule that we built on such steps called 22 of 50 published cases of selective deposition rightly (44%), where always saying “no selectivity” gets 25. Our TaN(100) has only three planes, which may be too few. "], "members": [{"member": "Hf(NMe₂)₄ [tetrakis(dimethylamido)hafnium]", "r²SCAN+rVV10": -0.61, "rev-vdW-DF2": -0.39, "optB88-vdW": -0.73}, {"member": "MoCl₅ [molybdenum pentachloride]", "note": "It's held by a transfer of charge, with no bond, and so this depends on its coverage.", "r²SCAN+rVV10": -2.45, "rev-vdW-DF2": -1.88, "optB88-vdW": -2.14}, {"member": "MoO₂Cl₂ [dichlorodioxomolybdenum]", "note": "It's held by a transfer of charge, with no bond, and so this depends on its coverage.", "r²SCAN+rVV10": -1.09, "rev-vdW-DF2": -0.84, "optB88-vdW": -1.03}, {"member": "Ru(EtCp)₂ [bis(ethylcyclopentadienyl)ruthenium]", "r²SCAN+rVV10": -0.55, "rev-vdW-DF2": -0.43, "optB88-vdW": -0.65}, {"member": "Ta(NMe₂)₅ [pentakis(dimethylamido)tantalum]", "r²SCAN+rVV10": -0.6, "rev-vdW-DF2": -0.47, "optB88-vdW": -0.76}]}, {"quantity": "the energy of the fastest reaction's top on the full layer, from the reactants, in eV"}, {"quantity": "the whole precursor's adsorption energy on the layer with one molecule missing, in eV", "methods_and_checks": ["Plane-wave PAW DFT on slabs in the DFT code. Learned potentials proposed the structures, r²SCAN+rVV10 converged them, and any other method is a single point on those. Energies have no zero-point terms. Each member has the fastest of its searched reactions, by transition-state theory at 250 °C and 10 Pa, so the sort can change along the series. A product can fall back until its by-product leaves, or until a further step uses it up, which is assumed to take a second. An H atom that splits off an arriving molecule on a metal is assumed not to return. The layer is one packing in a small periodic cell, on an ideal slab, and a missing molecule repeats in every cell. A real layer has a range of gaps, and boundaries and dirt, and can spread aside to make room. A co-reactant can also change it, as by hydrolysing a silane's remaining ligands. So these numbers don't say whether a real film grows. No barrier in a layer has been checked against a measurement. Forty cases on layers were searched again, from another seed and with twice the effort. In r²SCAN+rVV10, 76 bound states moved by 0.06 eV on average (5% of the binding), and three were lower by 0.2 to 0.9 eV. 126 reactions' tops moved by 0.15 eV (13% of their mean distance from the gas's level): 12 were lower by 0.2 to 1.3 eV, and 14 higher by 0.2 to 1.0. So the fastest rate at 250 °C moved over a hundredfold on 17 of 75 faces. Both searches share their potentials and their rules for sites, and can miss the same path. These are calculated steps on ideal slabs, and no forecast of whether or where a film grows, even where the methods agree. A rule that we built on such steps called 22 of 50 published cases of selective deposition rightly (44%), where always saying “no selectivity” gets 25. Our TaN(100) has only three planes, which may be too few. "], "members": [{"member": "Hf(NMe₂)₄ [tetrakis(dimethylamido)hafnium]", "r²SCAN+rVV10": -1.16, "rev-vdW-DF2": -0.87, "optB88-vdW": -1.27}, {"member": "MoCl₅ [molybdenum pentachloride]", "r²SCAN+rVV10": -5.13, "rev-vdW-DF2": -4.17, "optB88-vdW": -4.54}, {"member": "MoO₂Cl₂ [dichlorodioxomolybdenum]", "r²SCAN+rVV10": -4.27, "rev-vdW-DF2": -3.59, "optB88-vdW": -3.92}, {"member": "Ru(EtCp)₂ [bis(ethylcyclopentadienyl)ruthenium]", "r²SCAN+rVV10": -1.01, "rev-vdW-DF2": -0.85, "optB88-vdW": -1.18}, {"member": "Ta(NMe₂)₅ [pentakis(dimethylamido)tantalum]", "r²SCAN+rVV10": -1.21, "rev-vdW-DF2": -0.92, "optB88-vdW": -1.36}]}, {"quantity": "the energy of the fastest reaction's top on the layer with one molecule missing, from the reactants, in eV"}]}